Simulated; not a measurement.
{"formula": "Fr4TeSe", "space_group": "P4/mmm", "property": "relaxed structure and formation energy", "method": {"name": "r²SCAN+rVV10", "program": "dft", "known_error": "On compounds with a large volume per atom in our tests, it missed measured formation enthalpies by 0.06 eV per atom and volumes by 1.7% on average."}, "notes": ["A learned potential took the relaxation's first steps, and DFT finished it. No distortion of lower symmetry was looked for, except any that an order of spins or orbitals brings, so the crystal may be unstable against one.", "The values with spin–orbit coupling rest on a further run, with no atom moved. All the others leave it out.", "The hull is built from a list of measured and predicted phases of these elements, in the same method. Most of those were relaxed by a learned potential and then loosely by DFT, which in a few left the potential's cell as it was.", "Our list of phases has no other structure of this formula, so none was compared.", "Nearly all the compounds of Fr from which the hull is built are copies of like elements' compounds, so a missing competing phase is likelier than usual.", "Francium has no stable isotope, so this crystal is radioactive.", "The gap in r²SCAN+rVV10 is typically 20 to 30% too narrow, by our tests."], "values": {"formation_energy_eV_per_atom": -1.177, "energy_above_hull_meV_per_atom": 28, "band_gap_eV": 1.52, "gap_is_direct": false, "least_direct_gap_eV": 1.55, "density_g_per_cm3": 5.45, "volume_Å3_per_atom": 55.81, "magnetic_order": "none", "formation_energy_with_spin_orbit_eV_per_atom": -1.185, "band_gap_with_spin_orbit_eV": 1.5, "least_direct_gap_with_spin_orbit_eV": 1.51, "dimensions_of_bonding": 3, "is_polar": false, "nearest_neighbours_Å": {"Fr–Se": 3.72, "Fr–Te": 3.86}, "neighbours": {"Fr": "2 Se at 3.72 Å and 2 Te at 3.86 Å [FrSe₂Te₂ tetrahedron]", "Te": "8 Fr at 3.86 Å [TeFr₈ cube]", "Se": "8 Fr at 3.72 Å [SeFr₈ cube]"}, "lowest_mixture_of_other_formulas": [{"formula": "Fr2Se", "space_group": "Pnma", "share_of_atoms": 0.5, "formation_energy_eV_per_atom": -1.234, "structure_is_by_analogy": true}, {"formula": "Fr2Te", "space_group": "Pnma", "share_of_atoms": 0.5, "formation_energy_eV_per_atom": -1.177, "structure_is_by_analogy": true}], "energy_above_that_mixture_meV_per_atom": 28}, "structure": {"cell": {"a": 6.161, "c": 8.822}, "sites": [["Fr", "4i", 0, 0.5, 0.2629], ["Te", "1a", 0, 0, 0], ["Se", "1d", 0.5, 0.5, 0.5]], "relaxed_in": "r²SCAN+rVV10", "before_relaxation": {"source": "a guess, made by putting other elements into another crystal's structure, with its cell estimated from like compounds, by learned potentials and a fit to DFT's volumes", "space_group": "P4/mmm", "cell": {"a": 6.272, "c": 8.916}, "sites": [["Fr", "4i", 0, 0.5, 0.2625], ["Te", "1a", 0, 0, 0], ["Se", "1d", 0.5, 0.5, 0.5]]}}, "notes_on_the_results": {"notes": ["The formation energy is relative to bcc Fr (a calculated form, as the solid has never been made), trigonal Te and trigonal Se.", "The relaxed crystal is itself among the listed phases, one built by analogy with a form of Cs₄TeSe.", "No moments survive from a start with parallel spins.", "The band gap is indirect, from M to Γ. The least direct gap lies at Γ."]}, "run_times": {"relaxation_and_ground_state": ["The learned potential PET-MAD, first guess at the structure, which DFT may not use (6 atoms): 14 s on 4 vCPUs (AMD EPYC).", "r²SCAN+rVV10 single point, 2 runs (6 atoms, 36 k-points): 25 s and 59 s (spin-polarised) on 4 vCPUs (Intel Xeon).", "r²SCAN+rVV10 relaxation, 2 runs (6 atoms): 69 s (108 k-points, 2 steps) and 2.3 min (36 k-points, 5 steps) on 4 vCPUs (Intel Xeon).", "r²SCAN+rVV10 single point with band energies, 2 runs (6 atoms, 36 k-points): 33 s (bands at 19 k-points) and 60 s (bands at 42 k-points) on 4 vCPUs (Intel Xeon).", "r²SCAN+rVV10+SOC single point with band energies (6 atoms, 36 k-points, bands at 11 k-points): 56 s on 16 vCPUs (Intel Xeon).", "Together these used 42 vCPU-minutes."]}}